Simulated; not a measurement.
{"series": "Adsorption of the chlorosilanes on 4H-SiC(0001), with one H on each top Si atom", "what_changes": "the number of Cl", "about": "These values are gathered from the members' own records, and the series may have further members that aren't given here. A pair of members is compared in the methods that have both. The methods disagree on it if two put it in opposite orders, each by more than any stated margin, and it's otherwise too close to tell if one is within that margin. Signs are counted likewise. A percentage is null where the mean size is within the margin. Agreement between methods doesn't show that they're right.", "quantities": [{"quantity": "adsorption energy, in eV", "methods_and_checks": ["Plane-wave PAW DFT, with one adsorbate in a periodic slab's cell. A learned potential proposed the poses, r²SCAN+rVV10 relaxed the best, and the other functionals took its lowest structure, which they relaxed again on metals and left as it was elsewhere, so another form may be lower in them. Each value is for the lowest structure found in which the adsorbate stays whole, counted from the clean slab and the free adsorbate, and is negative for binding. A member that reacted in every start, or in effect in its lowest structure, is missing. Reactions weren't searched for and no barrier was calculated, so a member with no remark on a lower product may be only metastable too. Members can also differ in their cell, as each one's coverage shows, and unlike surfaces in their slab's thickness and in how fully they're ended."], "members": [{"member": "SiH4", "note": "1.0 per nm²; no bond to the surface; its class is unchecked against measurements", "r²SCAN+rVV10": -0.13, "rev-vdW-DF2": -0.14, "RPBE-D3": -0.15, "HSE06-D3": -0.21, "ωB97M-V": -0.17}, {"member": "SiH2Cl2", "note": "1.0 per nm²; no bond to the surface; its class is unchecked against measurements", "r²SCAN+rVV10": -0.24, "rev-vdW-DF2": -0.24, "RPBE-D3": -0.26, "HSE06-D3": -0.37, "ωB97M-V": -0.31}, {"member": "SiHCl3", "note": "1.0 per nm²; no bond to the surface; its class is unchecked against measurements", "r²SCAN+rVV10": -0.27, "rev-vdW-DF2": -0.27, "RPBE-D3": -0.3, "HSE06-D3": -0.42, "ωB97M-V": -0.35}, {"member": "SiCl4", "note": "1.0 per nm²; no bond to the surface; its class is unchecked against measurements", "r²SCAN+rVV10": -0.28, "rev-vdW-DF2": -0.28, "RPBE-D3": -0.31, "HSE06-D3": -0.44, "ωB97M-V": -0.36}], "agreement": {"margin": 0.05, "all methods": {"on_each_member's_sign": {"agree": 4, "disagree": 0}, "on_each_pair's_order": {"agree": 3, "disagree": 0, "too_close_to_tell": 3}}, "rev-vdW-DF2 against r²SCAN+rVV10": {"on_each_member's_sign": {"agree": 4, "disagree": 0}, "on_each_pair's_order": {"agree": 3, "disagree": 0, "too_close_to_tell": 3}, "mean_difference": -0.0025, "mean_absolute_difference_as_percent_of_the_mean_size": 1.1, "mean_absolute_difference_in_changes_between_members_as_percent_of_their_mean_size": 6.3}, "RPBE-D3 against r²SCAN+rVV10": {"on_each_member's_sign": {"agree": 4, "disagree": 0}, "on_each_pair's_order": {"agree": 3, "disagree": 0, "too_close_to_tell": 3}, "mean_difference": -0.025, "mean_absolute_difference_as_percent_of_the_mean_size": 10.9, "mean_absolute_difference_in_changes_between_members_as_percent_of_their_mean_size": 8.3}, "HSE06-D3 against r²SCAN+rVV10": {"on_each_member's_sign": {"agree": 4, "disagree": 0}, "on_each_pair's_order": {"agree": 3, "disagree": 0, "too_close_to_tell": 3}, "mean_difference": -0.13, "mean_absolute_difference_as_percent_of_the_mean_size": 56.5, "mean_absolute_difference_in_changes_between_members_as_percent_of_their_mean_size": 54.2}, "ωB97M-V against r²SCAN+rVV10": {"on_each_member's_sign": {"agree": 4, "disagree": 0}, "on_each_pair's_order": {"agree": 3, "disagree": 0, "too_close_to_tell": 3}, "mean_difference": -0.0675, "mean_absolute_difference_as_percent_of_the_mean_size": 29.3, "mean_absolute_difference_in_changes_between_members_as_percent_of_their_mean_size": 27.1}}}]}